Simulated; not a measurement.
{"material": "I4mm BaSrTi₂O₆(100) [perovskite (110)] on Cc BiScO₃(010)", "family": "junctions of semiconductors and insulators", "design": {"substrate": "BiScO3", "film": "BaSrTi2O6", "fit": 1}, "method": "One abrupt interface between two stoichiometric slabs in vacuum, at 0 K, with the film strained to the substrate. The bulk runs that line the slabs up are on that build too, but HSE06's edges are from an earlier one, and keep the places that they have there against the middle of r²SCAN+rVV10's gap. Indices are on the axes of each space group's standard setting. Each crystal was relaxed beforehand in r²SCAN+rVV10 in VASP. The learned potential PET-MAD ranked its faces and endings, and with D3 chose the arrangement, and but for magnetic metals and some other magnets set the film's thinning and inner displacements and each slab's far face, which DFT at first holds as they are. On earlier builds of our DFT code (PAW, 480 eV, dipole correction), r²SCAN+rVV10 first relaxed up to 6 Å on each side of the interface, and the same atoms of each slab alone, for up to three pairs of endings. The reported pair is the one that then had the highest work of separation less the cost of its two cuts, which is the potential's less what the bare slabs gain in DFT. Our DFT code's own optimiser moved every atom of the film, in the joined cell and alone, and the substrate's outer layers in the joined cell. The bare substrate stayed as it was. Band edges are those of the unstrained bulk crystals in HSE06, plus any spin–orbit shift, lined up by the atoms' potentials in each slab's middle, and followed to the interface along any field there. The spin–orbit shifts of BiScO₃ are HSE06's own, on that build. They're how far the whole zone's edges move, against the mean potential, when the coupling is turned on. The spin–orbit shifts of BaSrTi₂O₆ are from r²SCAN in VASP.", "check_against_measurements": {"summary": "The valence offsets were compared with published measurements on 103 pairs, whatever face was measured, and the conduction offsets on 40, many of them derived from measured gaps. They were 0.91 and 0.93 eV off (root mean square). Half of the valence offsets were within 0.38 eV, but 19 missed by over 1 eV, and the worst by 3.9 eV. Sorted afterwards, those with a face that is said to be made neutral by a partly filled plane, or with a warning of a field, did no better than predicting no change, and those with a gap of over 6 eV were about 1.2 eV off. The work and the dipole are unchecked. About a fifth of the library was added after this comparison: most of its magnets, ordered alloys and semimetals, every crystal of over 24 atoms, and those with Pr, Nd or a noble gas.", "properties": {"valence offset": {"bar": "missed, with a mean error in a change of 0.92 eV, against a bar of 0.35 and 1.76 for predicting no change", "least_change_taken_as_resolved": "0.95 eV"}, "conduction offset": {"bar": "missed, with a mean error in a change of 0.70 eV, against a bar of 0.35 and 1.42 for predicting no change", "least_change_taken_as_resolved": "0.95 eV"}}}, "known_limit": "Our DFT code often warns that a k-mesh, which is shifted off Γ, lacks the crystal's symmetry. For 107 bulk crystals with that warning, the HSE06 gaps were within 0.1 eV of VASP's. Its effect on the slabs is untested.", "warnings": ["BaSrTi₂O₆ is a small ordered cell, which stands for a crystal whose mixed atoms are usually disordered. Its gap and band edges may differ from a random one's by a few tenths of an eV.", "Nothing tests how far the two crystals would react in time, or whether this interface could be grown. Other faces, endings or oxygen contents can give very different values."], "caution": "Some of these results are doubtful; see the notes after them.", "substrate": {"formula": "BiScO3", "space_group": "Cc", "lattice_lengths_A": [9.855, 5.791, 10.05], "face": "(010)", "cells_in_the_ending": 1, "outer_planes_before_relaxing": "O₄, Bi₂O₂ at 0.9 Å, Sc₄ at 1.3 Å, Bi₂O₂ at 1.7 Å", "on_the_relaxed_bare_face": "each element's outermost atom lies at a depth of 0.0 Å for O, 0.9 Å for Bi and 1.2 Å for Sc", "hse06_gap_eV": 3.52, "r2scan_rvv10_gap_without_spin_orbit_coupling_eV": 3.1, "spin_orbit_coupling_included": true, "bare_ionisation_energy_eV": null, "bare_electron_affinity_eV": null}, "film": {"formula": "BaSrTi2O6", "space_group": "I4mm", "lattice_lengths_A": [5.577, 5.577, 7.928], "face": "(100)", "cells_in_the_ending": 1, "outer_planes_before_relaxing": "O₂, BaSrTi₂O₂ at 1.4 Å, O₄ at 2.8 Å (the cut goes through a plane of O₄, and leaves it partly filled, with O₂)", "on_the_relaxed_bare_face": "each element's outermost atom lies at a depth of 0.0 Å for O, 0.9 Å for Ba, 1.1 Å for Sr and 1.1 Å for Ti", "note": "The lattice lengths are the unstrained crystal's, and the bare levels the strained film's.", "hse06_gap_eV": 3.31, "r2scan_rvv10_gap_without_spin_orbit_coupling_eV": 2.23, "spin_orbit_coupling_included": true, "bare_ionisation_energy_eV": 6.81, "bare_electron_affinity_eV": 3.5}, "fit": "2 cells of BaSrTi₂O₆(100) on 1 of BiScO₃(010), with [01-1] along [100], in 94.0 Å² and 280 atoms; the film is strained by +4.8% and +1.4% in the plane, and started at −0.9% along its normal", "values": {"valence_offset_eV": -0.25, "conduction_offset_eV": -0.46, "work_of_separation_J_per_m2": 1.99, "shortest_distance_across_A": 1.9, "interface_dipole_eV": null, "alignment": "staggered (type II), with the lower conduction edge in BaSrTi₂O₆ and the higher valence edge in BiScO₃"}, "standard_errors": {}, "definitions": {"valence_offset_eV": "The film's valence edge less the substrate's.", "conduction_offset_eV": "The film's conduction edge less the substrate's.", "work_of_separation_J_per_m2": "The energy to part the interface into two relaxed slabs, with the film still strained.", "shortest_distance_across_A": "The shortest distance between an atom of the substrate and one of the film.", "interface_dipole_eV": "How far joining raises the film's levels against the substrate's, from where a common vacuum level puts them."}, "search": ["the learned potential PET-MAD, with D3's dispersion, relaxed 32 placings, and has a work of separation of 2.08 J/m² for this one", "BiScO₃ ends, before relaxing and in one cell of its face, in O₄, Bi₂O₂ at 0.9 Å, Sc₄ at 1.3 Å, Bi₂O₂ at 1.7 Å", "BaSrTi₂O₆ ends, before relaxing and in one cell of its face, in O₂, BaSrTi₂O₂ at 1.4 Å, O₄ at 2.8 Å (the cut goes through a plane of O₄, and leaves it partly filled, with O₂)", "BaSrTi₂O₆'s indices are on its ordered cell's axes, and its (100) is the (110) face of its parent perovskite"], "other_endings": [], "bonding": "shortest distance across 1.90 Å (Ti–O, the film's atom first); contacts within 1.17 times their covalent radii and 0.7 Å of both atoms' shortest: Ti–O 3.2 per nm² at 1.90–1.98 Å, O–Sc 4.3 per nm² at 2.04–2.76 Å, O–Bi 3.2 per nm² at 2.19–2.47 Å, Ba–O 2.1 per nm² at 2.46–2.78 Å, Sr–O 3.2 per nm² at 2.56–2.69 Å", "structure": {"cell_A": [[9.855, 0.0, 0.0], [3.164, 9.539, 0.0], [0.0, 0.0, 53.76]], "symbols": "O O O O O O Bi Bi Sc Sc Sc Sc Bi Bi O O O O O O O O O O O O Bi Bi Sc Sc Sc Sc Bi Bi O O O O O O O O O O O O Bi Bi Sc Sc Sc Sc Bi Bi O O O O O O O O O O O O Bi Bi Sc Sc Sc Sc Bi Bi O O O O O O O O O O O O Bi Bi Sc Sc Sc Sc Bi Bi O O O O O O O O O O O O Bi Bi Sc Sc Sc Sc Bi Bi O O O O O O O O O O O O Bi Bi Sc Sc Sc Sc Bi Bi O O O O O O O O Ba Sr Ti Ti O O O O O O Ba Sr Ti Ti O O O O O O Ba Sr Ti Ti O O O O O O Ba Sr Ti Ti O O O O O O Ba Sr Ti Ti O O O O O O Ba Sr Ti Ti O O O O O O Ba Sr Ti Ti O O O O O O Ba Sr Ti Ti O O O O O O Ba Sr Ti Ti O O O O O O Ba Sr Ti Ti O O O O O O Ba Sr Ti Ti O O O O O O Ba Sr Ti Ti O O O O O O Ba Sr Ti Ti O O O O O O Ba Sr Ti Ti O O O O", "substrate_atoms": 140, "positions_from_the_learned_potential_A": [[7.74, 7.41, 7.22], [2.59, 7.51, 7.27], [5.26, 9.18, 7.59], [6.7, 0.19, 7.56], [3.4, 2.34, 8.02], [6.53, 4.52, 8.27], [7.87, 9.28, 8.07], [4.43, 7.35, 8.11], [4.74, 3.57, 8.74], [7.9, 6.06, 8.6], [1.8, 1.29, 8.67], [11.24, 8.62, 8.41], [7.83, 2.64, 8.81], [11.28, 4.93, 8.94], [9.55, 0.69, 8.91], [10.02, 6.95, 9.01], [3.65, 4.88, 9.75], [9.03, 4.47, 9.41], [5.85, 2.31, 9.82], [1.3, 2.96, 9.93], [3.16, 7.68, 10.0], [7.55, 7.34, 10.16], [10.59, 9.2, 10.43], [2.15, 0.26, 10.38], [8.32, 2.32, 10.98], [11.11, 5.44, 11.06], [9.8, 0.09, 10.97], [9.66, 7.33, 11.12], [9.81, 3.66, 11.39], [3.26, 6.06, 11.42], [6.54, 1.27, 11.48], [6.41, 8.46, 11.51], [3.12, 2.5, 11.75], [6.53, 4.78, 11.85], [4.63, 0.48, 11.86], [5.16, 6.8, 11.9], [8.57, 4.82, 12.66], [3.68, 4.45, 12.68], [1.12, 2.53, 12.69], [6.08, 2.87, 12.73], [7.66, 7.64, 13.07], [2.7, 7.3, 13.11], [5.27, 9.22, 13.12], [6.99, 0.05, 13.14], [3.53, 2.05, 13.95], [6.17, 5.29, 13.95], [4.95, 0.03, 14.0], [4.72, 7.3, 14.01], [4.84, 3.66, 14.32], [8.11, 6.05, 14.34], [1.6, 1.28, 14.36], [11.35, 8.43, 14.38], [8.06, 2.53, 14.68], [1.6, 4.8, 14.7], [9.52, 0.52, 14.75], [10.04, 6.82, 14.75], [3.64, 4.82, 15.55], [8.61, 4.45, 15.57], [6.05, 2.53, 15.59], [1.15, 2.87, 15.63], [2.73, 7.64, 15.96], [7.63, 7.3, 16.01], [10.19, 9.22, 16.02], [2.06, 0.05, 16.04], [8.46, 2.05, 16.84], [11.1, 5.29, 16.85], [0.02, 0.03, 16.89], [9.65, 7.3, 16.91], [9.77, 3.66, 17.22], [3.18, 6.05, 17.24], [6.53, 1.28, 17.25], [6.43, 8.43, 17.27], [3.14, 2.53, 17.58], [6.53, 4.8, 17.59], [4.59, 0.52, 17.64], [5.11, 6.82, 17.64], [8.57, 4.82, 18.45], [3.68, 4.45, 18.47], [1.12, 2.53, 18.48], [6.08, 2.87, 18.53], [7.66, 7.64, 18.86], [2.7, 7.3, 18.9], [5.27, 9.22, 18.91], [6.99, 0.05, 18.94], [3.53, 2.05, 19.74], [6.17, 5.29, 19.74], [4.95, 0.03, 19.79], [4.72, 7.3, 19.81], [4.84, 3.66, 20.11], [8.11, 6.05, 20.13], [1.6, 1.28, 20.15], [11.35, 8.43, 20.17], [8.06, 2.53, 20.47], [1.6, 4.8, 20.49], [9.52, 0.52, 20.54], [10.04, 6.82, 20.54], [3.64, 4.82, 21.34], [8.61, 4.45, 21.37], [6.05, 2.53, 21.38], [1.15, 2.87, 21.42], [2.63, 7.63, 21.75], [7.58, 7.3, 21.81], [10.09, 9.23, 21.76], [2.13, 0.11, 21.85], [8.46, 2.06, 22.61], [11.12, 5.24, 22.64], [3.28, 9.47, 22.66], [9.64, 7.33, 22.73], [9.8, 3.62, 22.99], [3.15, 6.05, 23.02], [6.58, 1.26, 23.06], [6.5, 8.48, 23.11], [3.24, 2.62, 23.47], [6.63, 4.74, 23.2], [4.61, 0.6, 23.47], [4.7, 7.48, 23.45], [8.55, 4.78, 24.18], [3.75, 4.53, 24.32], [1.13, 2.54, 24.32], [6.12, 2.93, 24.25], [7.87, 7.65, 24.51], [2.44, 6.93, 24.79], [5.81, 9.24, 25.15], [7.06, 0.02, 24.66], [3.59, 2.18, 25.63], [6.0, 5.72, 25.02], [4.89, 0.04, 25.61], [4.62, 7.42, 25.62], [5.1, 3.82, 25.86], [8.01, 6.03, 25.83], [1.57, 1.31, 25.84], [11.3, 8.42, 25.89], [8.09, 2.54, 26.49], [11.48, 5.26, 26.18], [3.25, 9.42, 26.03], [9.95, 6.75, 26.19], [2.42, 6.77, 27.54], [7.04, 4.3, 26.57], [5.97, 2.05, 27.32], [1.32, 2.03, 27.69], [1.25, 2.06, 46.49], [2.5, 6.95, 46.54], [6.72, 4.55, 45.58], [3.57, 2.09, 45.38], [3.34, 5.99, 45.35], [10.29, 3.12, 45.39], [5.07, 6.9, 45.41], [1.67, 4.58, 45.39], [2.7, 6.89, 43.9], [4.3, 4.33, 44.26], [0.9, 2.26, 43.87], [9.03, 4.72, 44.15], [1.84, 4.56, 42.65], [5.12, 6.99, 42.65], [1.97, 0.96, 42.7], [5.17, 3.43, 42.68], [3.41, 2.15, 42.67], [6.61, 4.58, 42.69], [0.92, 2.23, 41.27], [9.12, 4.62, 41.31], [2.5, 7.0, 41.3], [4.19, 4.63, 41.27], [6.76, 4.57, 39.92], [3.55, 2.18, 39.93], [3.54, 5.73, 39.93], [10.13, 3.34, 39.93], [4.96, 6.97, 39.9], [1.7, 4.59, 39.91], [2.5, 7.0, 38.51], [4.2, 4.62, 38.54], [0.92, 2.23, 38.53], [9.12, 4.63, 38.51], [1.83, 4.57, 37.16], [5.13, 6.95, 37.16], [1.96, 0.96, 37.16], [5.21, 3.34, 37.16], [3.38, 2.2, 37.14], [6.63, 4.59, 37.15], [0.92, 2.23, 35.75], [9.12, 4.62, 35.78], [2.5, 7.0, 35.77], [4.19, 4.63, 35.74], [6.76, 4.57, 34.39], [3.55, 2.18, 34.4], [3.54, 5.73, 34.4], [10.13, 3.34, 34.4], [4.96, 6.97, 34.37], [1.7, 4.59, 34.38], [2.49, 7.02, 32.99], [4.19, 4.64, 33.02], [0.92, 2.25, 33.03], [9.14, 4.65, 32.99], [1.83, 4.58, 31.63], [5.06, 6.96, 31.7], [1.93, 1.02, 31.54], [5.2, 3.38, 31.63], [3.36, 2.23, 31.55], [6.65, 4.6, 31.67], [0.8, 2.21, 30.32], [9.14, 4.74, 30.21], [2.43, 7.03, 30.24], [4.24, 4.71, 30.25], [6.74, 4.63, 28.99], [3.61, 2.38, 28.82], [3.56, 5.81, 28.84], [10.28, 3.31, 28.77], [4.95, 7.1, 28.93], [1.83, 4.48, 28.91], [4.21, 4.67, 27.52], [9.53, 4.24, 27.27], [7.76, 6.83, 46.49], [5.85, 2.18, 46.54], [3.38, 9.32, 45.58], [10.08, 6.86, 45.38], [6.69, 1.22, 45.35], [6.94, 7.89, 45.39], [8.41, 2.13, 45.41], [8.18, 9.35, 45.39], [6.04, 2.12, 43.9], [10.81, 9.1, 44.26], [7.41, 7.03, 43.87], [5.68, 9.49, 44.15], [8.35, 9.33, 42.65], [8.47, 2.22, 42.65], [8.48, 5.73, 42.7], [11.68, 8.2, 42.68], [9.92, 6.92, 42.67], [3.26, 9.35, 42.69], [7.43, 7.0, 41.27], [5.78, 9.39, 41.31], [5.84, 2.23, 41.3], [10.7, 9.4, 41.27], [3.41, 9.34, 39.92], [10.06, 6.95, 39.93], [6.88, 0.96, 39.93], [6.79, 8.11, 39.93], [8.31, 2.2, 39.9], [8.21, 9.36, 39.91], [5.85, 2.23, 38.51], [10.71, 9.39, 38.54], [7.43, 7.0, 38.53], [5.77, 9.4, 38.51], [8.34, 9.34, 37.16], [8.47, 2.18, 37.16], [8.46, 5.73, 37.16], [11.72, 8.11, 37.16], [9.89, 6.97, 37.14], [3.28, 9.36, 37.15], [7.43, 7.0, 35.75], [5.78, 9.39, 35.78], [5.84, 2.23, 35.77], [10.7, 9.4, 35.74], [3.41, 9.34, 34.39], [10.06, 6.95, 34.4], [6.88, 0.96, 34.4], [6.79, 8.11, 34.4], [8.31, 2.2, 34.37], [8.21, 9.36, 34.38], [5.81, 2.25, 32.99], [10.69, 9.42, 33.03], [7.41, 7.02, 33.01], [5.76, 9.4, 32.9], [8.32, 9.39, 31.66], [8.45, 2.1, 31.58], [8.5, 5.72, 31.66], [11.68, 8.13, 31.63], [9.87, 7.01, 31.66], [3.25, 9.34, 31.61], [7.43, 7.06, 30.25], [5.7, 9.49, 30.08], [5.84, 2.33, 30.22], [10.63, 9.45, 30.23], [3.24, 9.37, 28.83], [10.04, 6.99, 28.88], [6.61, 0.86, 28.76], [6.73, 8.07, 28.97], [8.35, 2.2, 28.65], [8.08, 9.51, 28.86], [10.56, 9.23, 27.6], [7.33, 7.21, 27.47]], "relaxed_positions_A": [[7.74, 7.41, 7.22], [2.59, 7.51, 7.27], [5.26, 9.18, 7.59], [6.7, 0.19, 7.56], [3.4, 2.34, 8.02], [6.53, 4.52, 8.27], [7.87, 9.28, 8.07], [4.43, 7.35, 8.11], [4.74, 3.57, 8.74], [7.9, 6.06, 8.6], [1.8, 1.29, 8.67], [11.24, 8.62, 8.41], [7.83, 2.64, 8.81], [11.28, 4.93, 8.94], [9.55, 0.69, 8.91], [10.02, 6.95, 9.01], [3.65, 4.88, 9.75], [9.03, 4.47, 9.41], [5.85, 2.31, 9.82], [1.3, 2.96, 9.93], [3.16, 7.68, 10.0], [7.55, 7.34, 10.16], [10.59, 9.2, 10.43], [2.15, 0.26, 10.38], [8.32, 2.32, 10.98], [11.11, 5.44, 11.06], [9.8, 0.09, 10.97], [9.66, 7.33, 11.12], [9.81, 3.66, 11.39], [3.26, 6.06, 11.42], [6.54, 1.27, 11.48], [6.41, 8.46, 11.51], [3.12, 2.5, 11.75], [6.53, 4.78, 11.85], [4.63, 0.48, 11.86], [5.16, 6.8, 11.9], [8.57, 4.82, 12.66], [3.68, 4.45, 12.68], [1.12, 2.53, 12.69], [6.08, 2.87, 12.73], [7.66, 7.64, 13.07], [2.7, 7.3, 13.11], [5.27, 9.22, 13.12], [6.99, 0.05, 13.14], [3.53, 2.05, 13.95], [6.17, 5.29, 13.95], [4.95, 0.03, 14.0], [4.72, 7.3, 14.01], [4.84, 3.66, 14.32], [8.11, 6.05, 14.34], [1.6, 1.28, 14.36], [11.35, 8.43, 14.38], [8.06, 2.53, 14.68], [1.6, 4.8, 14.7], [9.52, 0.52, 14.75], [10.04, 6.82, 14.75], [3.64, 4.82, 15.55], [8.61, 4.45, 15.57], [6.05, 2.53, 15.59], [1.15, 2.87, 15.63], [2.73, 7.64, 15.96], [7.63, 7.3, 16.01], [10.19, 9.22, 16.02], [2.06, 0.05, 16.04], [8.46, 2.05, 16.84], [11.1, 5.29, 16.85], [0.02, 0.03, 16.89], [9.65, 7.3, 16.91], [9.77, 3.66, 17.22], [3.18, 6.05, 17.24], [6.53, 1.28, 17.25], [6.43, 8.43, 17.27], [3.14, 2.53, 17.58], [6.53, 4.8, 17.59], [4.59, 0.52, 17.64], [5.11, 6.82, 17.64], [8.57, 4.82, 18.45], [3.68, 4.45, 18.47], [1.12, 2.53, 18.48], [6.08, 2.87, 18.53], [7.66, 7.64, 18.86], [2.7, 7.3, 18.9], [5.27, 9.22, 18.91], [6.99, 0.05, 18.94], [3.53, 2.05, 19.74], [6.17, 5.29, 19.74], [4.95, 0.03, 19.79], [4.72, 7.3, 19.81], [4.84, 3.66, 20.11], [8.11, 6.05, 20.13], [1.6, 1.28, 20.15], [11.35, 8.43, 20.17], [8.06, 2.53, 20.47], [1.6, 4.8, 20.49], [9.52, 0.52, 20.54], [10.04, 6.82, 20.54], [3.64, 4.82, 21.34], [8.61, 4.45, 21.37], [6.05, 2.53, 21.38], [1.15, 2.87, 21.42], [2.63, 7.64, 21.76], [7.59, 7.29, 21.81], [10.11, 9.24, 21.77], [2.12, 0.12, 21.86], [8.48, 2.05, 22.61], [11.12, 5.25, 22.64], [3.25, 9.51, 22.65], [9.64, 7.32, 22.72], [9.8, 3.63, 22.99], [3.15, 6.06, 23.02], [6.58, 1.27, 23.06], [6.5, 8.49, 23.1], [3.25, 2.63, 23.49], [6.62, 4.77, 23.21], [4.62, 0.61, 23.48], [4.73, 7.44, 23.44], [8.54, 4.8, 24.17], [3.76, 4.55, 24.32], [1.14, 2.53, 24.3], [6.12, 2.95, 24.25], [7.86, 7.65, 24.53], [2.43, 6.95, 24.79], [5.8, 9.25, 25.14], [7.07, 0.05, 24.68], [3.6, 2.19, 25.65], [6.0, 5.72, 25.05], [4.9, 0.03, 25.6], [4.64, 7.42, 25.61], [5.11, 3.82, 25.88], [8.01, 6.03, 25.84], [1.57, 1.33, 25.84], [11.32, 8.45, 25.9], [8.1, 2.53, 26.53], [11.49, 5.29, 26.18], [3.25, 9.45, 26.05], [9.95, 6.76, 26.2], [2.41, 6.78, 27.56], [7.05, 4.29, 26.58], [5.98, 2.08, 27.37], [1.36, 2.04, 27.71], [1.18, 2.13, 46.47], [2.41, 7.04, 46.48], [6.7, 4.61, 45.58], [3.49, 2.17, 45.37], [3.25, 6.05, 45.34], [10.23, 3.18, 45.34], [5.01, 6.95, 45.38], [1.73, 4.6, 45.36], [2.68, 6.89, 43.84], [4.32, 4.34, 44.24], [0.86, 2.31, 43.84], [9.02, 4.8, 44.23], [1.81, 4.6, 42.63], [5.05, 7.05, 42.64], [1.96, 0.97, 42.7], [5.1, 3.56, 42.7], [3.4, 2.16, 42.66], [6.64, 4.59, 42.72], [0.97, 2.2, 41.2], [9.11, 4.53, 41.42], [2.51, 7.0, 41.2], [4.22, 4.65, 41.39], [6.72, 4.63, 39.92], [3.55, 2.24, 39.92], [3.45, 5.9, 39.9], [10.14, 3.35, 39.91], [4.96, 6.98, 39.9], [1.69, 4.58, 39.91], [2.54, 6.98, 38.5], [4.19, 4.58, 38.61], [0.86, 2.29, 38.49], [9.1, 4.72, 38.57], [1.81, 4.6, 37.16], [5.1, 6.97, 37.14], [1.95, 1.01, 37.16], [5.17, 3.42, 37.16], [3.37, 2.23, 37.15], [6.62, 4.6, 37.17], [0.89, 2.26, 35.77], [9.11, 4.67, 35.82], [2.44, 7.06, 35.77], [4.19, 4.71, 35.81], [6.75, 4.6, 34.41], [3.52, 2.14, 34.38], [3.5, 5.77, 34.42], [10.14, 3.35, 34.39], [4.93, 7.02, 34.4], [1.71, 4.61, 34.41], [2.48, 7.03, 33.0], [4.18, 4.68, 33.05], [0.91, 2.27, 33.04], [9.15, 4.68, 33.01], [1.82, 4.59, 31.64], [5.05, 6.95, 31.72], [1.92, 1.03, 31.53], [5.2, 3.4, 31.65], [3.37, 2.25, 31.57], [6.65, 4.62, 31.69], [0.81, 2.23, 30.34], [9.14, 4.77, 30.23], [2.43, 7.04, 30.25], [4.24, 4.72, 30.27], [6.74, 4.63, 29.0], [3.62, 2.39, 28.84], [3.55, 5.82, 28.86], [10.29, 3.31, 28.77], [4.95, 7.12, 28.96], [1.83, 4.5, 28.93], [4.22, 4.69, 27.53], [9.55, 4.23, 27.27], [7.69, 6.9, 46.47], [5.75, 2.27, 46.48], [3.35, 9.38, 45.57], [10.0, 6.95, 45.36], [6.6, 1.28, 45.33], [6.88, 7.95, 45.34], [8.36, 2.18, 45.38], [8.23, 9.37, 45.36], [6.02, 2.11, 43.84], [10.83, 9.12, 44.23], [7.37, 7.08, 43.84], [5.68, 9.57, 44.22], [8.32, 9.37, 42.63], [8.39, 2.28, 42.64], [8.47, 5.74, 42.7], [11.61, 8.33, 42.69], [9.91, 6.93, 42.66], [3.29, 9.36, 42.72], [7.48, 6.97, 41.19], [5.77, 9.31, 41.41], [5.86, 2.22, 41.19], [10.73, 9.42, 41.38], [3.38, 9.4, 39.92], [10.06, 7.02, 39.92], [6.8, 1.13, 39.9], [6.8, 8.12, 39.9], [8.31, 2.21, 39.89], [8.2, 9.35, 39.91], [5.88, 2.21, 38.49], [10.71, 9.35, 38.6], [7.36, 7.06, 38.48], [5.75, 9.48, 38.55], [8.32, 9.37, 37.16], [8.46, 2.2, 37.15], [8.46, 5.77, 37.18], [11.68, 8.2, 37.16], [9.88, 7.01, 37.16], [3.28, 9.37, 37.16], [7.4, 7.04, 35.75], [5.76, 9.45, 35.78], [5.79, 2.3, 35.77], [10.7, 9.48, 35.8], [3.41, 9.37, 34.37], [10.06, 6.93, 34.41], [6.87, 1.02, 34.41], [6.77, 8.14, 34.39], [8.29, 2.25, 34.4], [8.19, 9.39, 34.4], [5.81, 2.27, 33.01], [10.69, 9.47, 33.05], [7.39, 7.05, 33.01], [5.75, 9.43, 32.9], [8.31, 9.4, 31.67], [8.44, 2.1, 31.58], [8.49, 5.75, 31.67], [11.67, 8.14, 31.62], [9.86, 7.04, 31.68], [3.25, 9.35, 31.61], [7.42, 7.07, 30.27], [5.71, 9.52, 30.07], [5.85, 2.34, 30.25], [10.64, 9.46, 30.26], [3.24, 9.37, 28.83], [10.02, 7.0, 28.89], [6.6, 0.86, 28.78], [6.71, 8.06, 28.99], [8.38, 2.22, 28.68], [8.09, 9.5, 28.89], [10.57, 9.25, 27.61], [7.33, 7.2, 27.5]], "largest_force_eV_per_A": 0.035}, "notes_on_the_results": {"warnings": ["In the slab of BaSrTi₂O₆, the elements' potentials have shifted from the bulk's by amounts that differ by 0.30 eV, and their mean places its edges.", "BaSrTi₂O₆'s bare levels, and so the dipole, are those of its partly filled plane, and may be far from a real surface's. So may the line-up, where the crystals hardly bond.", "The joined cell has rearranged, moving an atom of O in BiScO₃ by 2.4 Å and an atom of O in BaSrTi₂O₆ by 2.7 Å, and another search could end elsewhere.", "The crystals have begun to react or mix, and the values include that. These atoms have lost at least half of their shortest bonds to their own crystal, and are bonded to the other: 1 O of BiScO₃ (from Bi to Ti).", "The film is thin, and has vacuum above it, so one under an electrode could keep more polarisation. Where the cell is wide enough, it may have lost its field by splitting into columns that are polarised in opposite directions, in a pattern that depends on the cell and can differ between the joined cell and the film alone. The comparison with measurements had nearly rigid films, and doesn't test a freed one.", "The comparison with measurements had no search of the whole zone, and took every spin–orbit shift from r²SCAN, so it doesn't test how the edges of BiScO₃ are found here."], "why_null": "Values of bare_ionisation_energy_eV, bare_electron_affinity_eV and interface_dipole_eV that aren't known to be sound are left out."}, "run_times": ["structure search with the learned potential PET-MAD and D3 (280 atoms): 1,054 s on 16 vCPUs (AMD EPYC).", "r²SCAN+rVV10 potentials and edges of a bulk crystal in our DFT code, 2 runs (10 to 20 atoms): 10 to 12 s each on 16 vCPUs (AMD EPYC).", "HSE06 band edges of a bulk crystal in our DFT code (20 atoms): 8 s on 60 vCPUs (AMD EPYC).", "HSE06 band edges of a bulk crystal in our DFT code (10 atoms): 11 s on 16 vCPUs (AMD EPYC).", "r²SCAN+rVV10 relaxation of a slab in our DFT code, 3 runs (140 to 280 atoms): 98 to 1,072 s each on 16 vCPUs (AMD EPYC).", "r²SCAN+rVV10 single point of a slab in our DFT code, 3 runs (140 to 280 atoms): 51 to 382 s each on 16 vCPUs (AMD EPYC, Intel Xeon).", "r²SCAN+rVV10 single point of a slab in our DFT code, 2 runs (280 atoms): 184 to 230 s each on 16 vCPUs (AMD EPYC).", "r²SCAN+rVV10 single point of a slab in our DFT code, 3 runs (140 atoms): 66 to 102 s each on 8 vCPUs (AMD EPYC).", "potentials and band edges of a bulk crystal in our DFT code, in r²SCAN+rVV10, 2 runs (10 to 20 atoms): 9 to 11 s each on 16 vCPUs (AMD EPYC).", "r²SCAN+rVV10 relaxation of a slab in our DFT code, by its own optimiser, 2 runs (140 to 280 atoms): 193 to 681 s each on 32 vCPUs (Intel Xeon).", "HSE06 band edges of BiScO₃, at listed points and over the zone, in our DFT code (20 atoms): 48 s on 16 vCPUs (Intel Xeon).", "HSE06 band edges of BiScO₃ over the zone, without and with spin–orbit coupling, each started from r²SCAN, in our DFT code (20 atoms): 552 s on 16 vCPUs (Intel Xeon).", "HSE06 band edges of BaSrTi₂O₆, at listed points and over the zone, in our DFT code (10 atoms): 16 s on 16 vCPUs (AMD EPYC)."]}